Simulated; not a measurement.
{"material": "Pm-3m ScPd₃(111) on I-42d SiO₂(101)", "family": "metals on semiconductors and insulators", "design": {"substrate": "SiO2 I-42d", "film": "ScPd3", "fit": 1}, "method": "One abrupt interface between two stoichiometric slabs in vacuum, at 0 K, with the film strained to the substrate. Indices are on the axes of each space group's standard setting. Each crystal was relaxed beforehand in r²SCAN+rVV10 in VASP. The learned potential PET-MAD ranked its faces and endings, and with D3 chose the arrangement, and but for magnetic metals and some other magnets set the film's thinning and inner displacements and each slab's far face, which DFT holds as they are. r²SCAN+rVV10 in our DFT code (PAW, 480 eV, dipole correction) relaxed up to 6 Å on each side of the interface, and the same atoms of each slab alone, for up to three pairs of endings. The values are those of the pair with the highest work of separation less the cost of its two cuts, which is the potential's less what the bare slabs gain in DFT. That pair's bare substrate is then looked up in a table, made once beforehand, of the slabs that this library's calculations relaxed for the same cut of that face. The lowest in the same cell and on the same k-mesh is taken, unless one on another mesh, or in a smaller cell that tiles this one, is clearly lower. Any with more paired anions is passed over. The table's slab is run as it stands, in this cell and on this k-mesh, and here it's 1.31 J/m² lower than the search's own. So the work of separation, the substrate's bare levels and the dipole are that slab's. The bare film is the search's own, and may not be its lowest. The field that carries the joined cell's band edges to the interface is still fitted with the search's own slab. Band edges are those of the unstrained bulk crystals in HSE06, plus any spin–orbit shift, lined up by the atoms' potentials in each slab's middle, and followed to the interface along any field there.", "check_against_measurements": {"summary": "The barriers were compared with published measurements on 249 pairs, whatever face was measured and with a pair's two barriers related by its measured gap, and were 0.45 eV off for electrons and 0.53 for holes (root mean square), with the largest misses on wide gaps. Their differences between two substrates under one metal beat predicting none, though for electrons only narrowly without the gaps of over 5 eV, but those between two metals on one substrate didn't: they were 0.44 eV off against 0.38, though 70% of those measured at 0.2 eV or more had the right sign. The works were compared with those of 62 pairs, mostly from liquid drops on ceramics or glass and then raised by 28% (the median by which the solid metals' calculated surface energies exceed their liquids' measured surface tensions), and were 0.76 J/m² too high on average, most of all on nitrides, SiC and diamond, and their differences were worse than predicting none (1.04 against 0.54 J/m²). The dipole is unchecked. Where two metals' barriers were calculated to differ by 0.65 eV or more, the measured difference was typically a third of that, so a ranking of metals is the calculation's, and may not hold in real contacts. The 25 electron barriers that were calculated at 0.6 eV or less, with 1.5 eV or more for holes, were 0.5 eV too low on average. About a fifth of the library was added after this comparison: most of its magnets, ordered alloys and semimetals, every crystal of over 24 atoms, and those with Pr, Nd or a noble gas. Eleven electron barriers with those metals, seven of them Cr's, were then 0.77 eV off, or 0.43 without Cr on BN, which was 2.2 eV too low. Three more were stopped unfinished.", "properties": {"electron barrier": {"bar": "missed, with an error in a change of substrate of 0.63 eV, against a bar of 0.40 and 1.31 for predicting no change", "least_change_taken_as_resolved": "0.65 eV"}, "hole barrier": {"bar": "missed, with an error in a change of substrate of 0.80 eV, against a bar of 0.40 and 1.71 for predicting no change", "least_change_taken_as_resolved": "0.8 eV"}}, "failed": {"a barrier's change between two metals on one substrate": "an error of 0.44 eV, against a bar of 0.40 and 0.38 for predicting no change", "work of separation": "an error in a change of 1.04 J/m², against a bar of 0.45 and 0.54 for predicting no change"}}, "known_limit": "Against measurements of liquid metals on crystals with a gap, this method's works of separation did worse than predicting no change. They are those of ideal, clean faces, and can be many times the measured ones, above all on diamond, SiC and nitrides. Our DFT code often warns that a k-mesh, which is shifted off Γ, lacks the crystal's symmetry. For 107 bulk crystals with that warning, the HSE06 gaps were within 0.1 eV of VASP's. Its effect on the slabs is untested.", "warnings": ["Nothing tests how far the two crystals would react in time, or whether this interface could be grown. Other faces, endings or oxygen contents can give very different values."], "caution": "Some of these results are doubtful; see the notes after them.", "substrate": {"formula": "SiO2", "space_group": "I-42d", "lattice_lengths_A": [4.886, 4.886, 7.298], "face": "(101)", "cells_in_the_ending": 2, "outer_planes_before_relaxing": "O, Si₂O₂ at 1.6 Å, O₂ at 2.0 Å, Si₂O₂ at 2.5 Å", "on_the_relaxed_bare_face": "each element's outermost atom lies at a depth of 0.0 Å for O and 1.1 Å for Si", "hse06_gap_eV": 7.83, "r2scan_rvv10_gap_without_spin_orbit_coupling_eV": 6.53, "spin_orbit_coupling_included": false, "bare_ionisation_energy_eV": 9.99, "bare_electron_affinity_eV": 2.16}, "film": {"formula": "ScPd3", "space_group": "Pm-3m", "lattice_lengths_A": [3.966, 3.966, 3.966], "face": "(111)", "cells_in_the_ending": 1, "outer_planes_before_relaxing": "ScPd₃, ScPd₃ at 2.3 Å", "on_the_relaxed_bare_face": "each element's outermost atom lies at a depth of 0.0 Å for Pd and 0.1 Å for Sc", "note": "The lattice lengths are the unstrained crystal's, and the bare levels the strained film's.", "bare_work_function_eV": 4.46}, "fit": "3 cells of ScPd₃(111) on 4 of SiO₂(101), with [11-2] along [010], in 85.8 Å² and 192 atoms; the film is strained by +4.4% and +0.6% in the plane and −1.6% along its normal", "values": {"electron_barrier_eV": 3.22, "hole_barrier_eV": 4.6, "work_of_separation_J_per_m2": 1.3, "shortest_distance_across_A": 1.96, "interface_dipole_eV": -0.92}, "standard_errors": {"electron_barrier_eV": 0.1, "hole_barrier_eV": 0.1, "interface_dipole_eV": 0.1}, "definitions": {"electron_barrier_eV": "The substrate's conduction edge less the Fermi level.", "hole_barrier_eV": "The Fermi level less the substrate's valence edge.", "work_of_separation_J_per_m2": "The energy to part the interface into two relaxed slabs, with the film still strained.", "shortest_distance_across_A": "The shortest distance between an atom of the substrate and one of the film.", "interface_dipole_eV": "How far joining raises the film's levels against the substrate's, from where a common vacuum level puts them.", "standard_errors": "Rough allowances for tied endings, a field in a slab, charge in r²SCAN's bands or a semimetal's gap on the k-mesh. They aren't statistical, and leave out the method's own error."}, "search": ["the learned potential PET-MAD, with D3's dispersion, relaxed 32 placings of 2 pairs of endings, and has a work of separation of 2.55 J/m² for this one, against its own bare slabs", "SiO₂(101) is made neutral by a partly filled outer plane, and ends, before relaxing and in 2 cells of its face, in O, Si₂O₂ at 1.6 Å, O₂ at 2.0 Å, Si₂O₂ at 2.5 Å", "ScPd₃ ends, before relaxing and in one cell of its face, in ScPd₃, ScPd₃ at 2.3 Å"], "other_endings": ["with SiO₂ ending in O, O at 0.4 Å, Si₂O at 0.9 Å, O₂ at 2.5 Å, the search's own cells rank 0.66 J/m² behind in the same DFT, and that pair was taken no further"], "bonding": "shortest distance across 1.96 Å (Sc–O, the film's atom first); contacts within 1.17 times their covalent radii and 0.7 Å of both atoms' shortest: Sc–O 3.5 per nm² at 1.96–2.34 Å, Pd–O 1.2 per nm² at 2.27 Å, Pd–Si 3.5 per nm² at 2.33–2.91 Å, Sc–Si 1.2 per nm² at 2.97 Å", "structure": {"cell_A": [[-9.771, 0.0, 0.0], [-4.886, -8.782, 0.0], [0.0, 0.0, 46.08]], "symbols": "O Si Si O O O O O O Si Si O O Si Si O O O O O O Si Si O O Si Si O O O O O O Si Si O O Si Si O O O O O O Si Si O O Si Si O O O O O O Si Si O O Si Si O O O O O O Si Si O O Si Si O O O O O O Si Si O O Si Si O O O O O O Si Si O O Si Si O O O O O O Si Si O O Si Si O O O O O O Si Si O Sc Pd Pd Pd Sc Pd Pd Pd Sc Pd Pd Pd Sc Pd Pd Pd Sc Pd Pd Pd Sc Pd Pd Pd Sc Pd Pd Pd Sc Pd Pd Pd Sc Pd Pd Pd Sc Pd Pd Pd Sc Pd Pd Pd Sc Pd Pd Pd Sc Pd Pd Pd Sc Pd Pd Pd Sc Pd Pd Pd Sc Pd Pd Pd Sc Pd Pd Pd Sc Pd Pd Pd", "substrate_atoms": 120, "positions_from_the_learned_potential_A": [[-6.8, -6.27, 6.8], [-10.04, -2.19, 8.86], [-7.37, -6.56, 8.19], [-6.22, -3.24, 8.4], [-8.61, -7.64, 8.37], [-8.03, -5.21, 8.98], [-5.52, -0.69, 8.89], [-8.59, -2.63, 9.23], [-6.24, -7.03, 9.34], [-7.44, -3.81, 9.37], [-4.94, -7.94, 9.35], [-6.82, -3.65, 10.85], [-9.27, -8.12, 10.86], [-9.77, -8.15, 12.4], [-7.33, -3.76, 12.4], [-6.11, -0.42, 12.46], [-8.55, -4.81, 12.46], [-7.86, -2.32, 12.9], [-5.41, -6.72, 12.9], [-8.55, -8.62, 13.34], [-6.11, -4.23, 13.34], [-7.33, -0.89, 13.41], [-4.89, -5.28, 13.41], [-6.8, -0.97, 14.93], [-9.24, -5.36, 14.93], [-9.77, -5.44, 16.46], [-7.33, -1.04, 16.46], [-6.11, -6.49, 16.52], [-8.55, -2.1, 16.52], [-7.86, -8.39, 16.96], [-5.41, -4.0, 16.96], [-8.55, -5.9, 17.4], [-6.11, -1.51, 17.4], [-7.33, -6.95, 17.47], [-4.89, -2.56, 17.47], [-6.8, -7.03, 18.99], [-9.24, -2.64, 18.99], [-9.77, -2.72, 20.52], [-7.33, -7.11, 20.52], [-6.11, -3.77, 20.58], [-8.55, -8.16, 20.58], [-7.86, -5.67, 21.02], [-5.41, -1.28, 21.02], [-8.56, -3.17, 21.46], [-6.1, -7.59, 21.49], [-7.34, -4.22, 21.49], [-4.87, -8.64, 21.56], [-6.85, -4.29, 23.02], [-9.23, -8.77, 23.05], [-4.79, -0.06, 24.59], [-7.61, -4.46, 24.41], [-5.97, -1.15, 24.77], [-9.06, -5.15, 24.21], [-7.77, -3.04, 25.14], [-5.02, -7.41, 25.27], [-8.44, -0.64, 25.72], [-6.66, -5.43, 25.29], [-7.11, -1.7, 25.8], [-5.09, -5.8, 25.35], [-9.38, -5.57, 26.75], [-11.68, -6.27, 6.8], [-5.15, -2.19, 8.86], [-12.25, -6.56, 8.19], [-11.11, -3.24, 8.4], [-13.49, -7.64, 8.37], [-3.14, -5.21, 8.98], [-0.63, -0.69, 8.89], [-3.71, -2.63, 9.23], [-11.12, -7.03, 9.34], [-2.56, -3.81, 9.37], [-9.82, -7.94, 9.35], [-11.7, -3.65, 10.85], [-14.15, -8.12, 10.86], [-4.89, -8.15, 12.4], [-2.44, -3.76, 12.4], [-1.22, -0.42, 12.46], [-3.66, -4.81, 12.46], [-2.97, -2.32, 12.9], [-10.3, -6.72, 12.9], [-13.44, -8.62, 13.34], [-10.99, -4.23, 13.34], [-2.44, -0.89, 13.41], [-9.77, -5.28, 13.41], [-1.92, -0.97, 14.93], [-4.36, -5.36, 14.93], [-4.89, -5.44, 16.46], [-2.44, -1.04, 16.46], [-10.99, -6.49, 16.52], [-3.66, -2.1, 16.52], [-12.74, -8.39, 16.96], [-10.3, -4.0, 16.96], [-3.66, -5.9, 17.4], [-1.22, -1.51, 17.4], [-12.21, -6.95, 17.47], [-9.77, -2.56, 17.47], [-11.69, -7.03, 18.99], [-4.36, -2.64, 18.99], [-4.89, -2.72, 20.52], [-12.21, -7.11, 20.52], [-10.99, -3.77, 20.58], [-13.44, -8.16, 20.58], [-12.74, -5.67, 21.02], [-10.3, -1.28, 21.02], [-3.67, -3.17, 21.46], [-10.99, -7.58, 21.48], [-2.46, -4.22, 21.5], [-9.77, -8.63, 21.53], [-11.75, -4.2, 23.04], [-14.11, -8.78, 23.11], [-9.62, -0.1, 24.67], [-2.75, -4.33, 24.44], [-1.11, -1.1, 24.84], [-4.15, -5.12, 24.21], [-3.05, -2.93, 25.22], [-10.25, -7.41, 25.05], [-3.51, -0.4, 25.54], [-11.52, -5.18, 25.39], [-2.34, -1.54, 25.82], [-10.04, -5.83, 25.31], [-4.53, -5.18, 26.74], [-12.17, -6.62, 39.17], [-4.86, -2.19, 39.28], [-9.74, -8.11, 39.28], [-7.27, -0.76, 39.27], [-5.64, -0.76, 37.1], [-3.2, -5.15, 37.05], [-12.97, -8.08, 37.05], [-10.52, -6.62, 37.06], [-3.99, -3.69, 34.82], [-11.31, -8.08, 34.82], [-11.31, -5.15, 34.82], [-3.99, -0.76, 34.82], [-12.13, -6.61, 32.56], [-4.8, -2.22, 32.56], [-9.69, -8.08, 32.56], [-7.24, -0.76, 32.56], [-5.57, -0.77, 30.32], [-3.16, -5.1, 30.34], [-12.92, -8.11, 30.36], [-10.49, -6.62, 30.34], [-8.76, -6.67, 28.24], [-11.24, -8.17, 28.17], [-6.46, -2.23, 27.99], [-3.89, -6.74, 28.24], [-2.4, -0.76, 39.17], [-9.74, -5.12, 39.28], [-9.74, -2.26, 39.28], [-2.38, -3.69, 39.27], [-10.52, -3.69, 37.1], [-8.09, -8.08, 37.05], [-3.2, -2.23, 37.05], [-0.75, -0.76, 37.06], [-8.87, -6.61, 34.82], [-1.54, -2.22, 34.82], [-6.43, -8.08, 34.82], [-8.87, -3.69, 34.82], [-2.36, -0.76, 32.56], [-9.69, -5.15, 32.56], [-9.69, -2.22, 32.56], [-2.36, -3.69, 32.56], [-10.46, -3.7, 30.33], [-8.01, -8.14, 30.37], [-3.13, -2.24, 30.31], [-0.68, -0.8, 30.31], [-8.82, -0.7, 27.98], [-1.55, -2.05, 27.98], [-11.32, -5.03, 28.18], [-3.98, -0.78, 28.08], [-7.28, -3.69, 39.17], [-4.86, -8.05, 39.28], [-4.86, -5.19, 39.28], [-7.27, -6.62, 39.27], [-5.64, -6.62, 37.1], [-8.09, -2.22, 37.05], [-8.08, -5.16, 37.05], [-5.64, -3.69, 37.06], [-8.87, -0.76, 34.82], [-6.43, -5.15, 34.82], [-6.43, -2.22, 34.82], [-3.99, -6.61, 34.82], [-7.24, -3.69, 32.56], [-4.8, -8.08, 32.56], [-4.8, -5.15, 32.56], [-7.24, -6.61, 32.56], [-5.58, -6.62, 30.32], [-8.02, -2.21, 30.32], [-8.03, -5.13, 30.35], [-5.56, -3.62, 30.28], [-3.88, -3.66, 27.91], [-6.44, -5.18, 28.2], [-6.38, -8.07, 28.12], [-8.88, -3.55, 28.14]], "relaxed_positions_A": [[-6.8, -6.27, 6.8], [-10.04, -2.19, 8.86], [-7.37, -6.56, 8.19], [-6.22, -3.24, 8.4], [-8.61, -7.64, 8.37], [-8.03, -5.21, 8.98], [-5.52, -0.69, 8.89], [-8.59, -2.63, 9.23], [-6.24, -7.03, 9.34], [-7.44, -3.81, 9.37], [-4.94, -7.94, 9.35], [-6.82, -3.65, 10.85], [-9.27, -8.12, 10.86], [-9.77, -8.15, 12.4], [-7.33, -3.76, 12.4], [-6.11, -0.42, 12.46], [-8.55, -4.81, 12.46], [-7.86, -2.32, 12.9], [-5.41, -6.72, 12.9], [-8.55, -8.62, 13.34], [-6.11, -4.23, 13.34], [-7.33, -0.89, 13.41], [-4.89, -5.28, 13.41], [-6.8, -0.97, 14.93], [-9.24, -5.36, 14.93], [-9.77, -5.44, 16.46], [-7.33, -1.04, 16.46], [-6.11, -6.49, 16.52], [-8.55, -2.1, 16.52], [-7.86, -8.39, 16.96], [-5.41, -4.0, 16.96], [-8.55, -5.9, 17.4], [-6.11, -1.51, 17.4], [-7.33, -6.95, 17.47], [-4.89, -2.56, 17.47], [-6.8, -7.03, 18.99], [-9.24, -2.64, 18.99], [-9.77, -2.72, 20.52], [-7.33, -7.11, 20.52], [-6.11, -3.77, 20.58], [-8.55, -8.16, 20.58], [-7.86, -5.67, 21.02], [-5.41, -1.28, 21.02], [-8.55, -3.17, 21.45], [-6.1, -7.58, 21.47], [-7.34, -4.23, 21.51], [-4.87, -8.64, 21.57], [-6.83, -4.27, 23.02], [-9.22, -8.76, 23.05], [-4.79, -0.04, 24.61], [-7.57, -4.42, 24.44], [-5.98, -1.11, 24.77], [-9.02, -5.12, 24.24], [-7.75, -2.99, 25.13], [-4.98, -7.37, 25.26], [-8.43, -0.62, 25.74], [-6.61, -5.39, 25.3], [-7.08, -1.67, 25.85], [-5.04, -5.76, 25.37], [-9.33, -5.6, 26.78], [-11.68, -6.27, 6.8], [-5.15, -2.19, 8.86], [-12.25, -6.56, 8.19], [-11.11, -3.24, 8.4], [-13.49, -7.64, 8.37], [-3.14, -5.21, 8.98], [-0.63, -0.69, 8.89], [-3.71, -2.63, 9.23], [-11.12, -7.03, 9.34], [-2.56, -3.81, 9.37], [-9.82, -7.94, 9.35], [-11.7, -3.65, 10.85], [-14.15, -8.12, 10.86], [-4.89, -8.15, 12.4], [-2.44, -3.76, 12.4], [-1.22, -0.42, 12.46], [-3.66, -4.81, 12.46], [-2.97, -2.32, 12.9], [-10.3, -6.72, 12.9], [-13.44, -8.62, 13.34], [-10.99, -4.23, 13.34], [-2.44, -0.89, 13.41], [-9.77, -5.28, 13.41], [-1.92, -0.97, 14.93], [-4.36, -5.36, 14.93], [-4.89, -5.44, 16.46], [-2.44, -1.04, 16.46], [-10.99, -6.49, 16.52], [-3.66, -2.1, 16.52], [-12.74, -8.39, 16.96], [-10.3, -4.0, 16.96], [-3.66, -5.9, 17.4], [-1.22, -1.51, 17.4], [-12.21, -6.95, 17.47], [-9.77, -2.56, 17.47], [-11.69, -7.03, 18.99], [-4.36, -2.64, 18.99], [-4.89, -2.72, 20.52], [-12.21, -7.11, 20.52], [-10.99, -3.77, 20.58], [-13.44, -8.16, 20.58], [-12.74, -5.67, 21.02], [-10.3, -1.28, 21.02], [-3.67, -3.17, 21.44], [-10.99, -7.58, 21.46], [-2.45, -4.22, 21.51], [-9.77, -8.63, 21.54], [-11.71, -4.22, 23.03], [-14.1, -8.77, 23.12], [-9.6, -0.07, 24.7], [-2.71, -4.3, 24.44], [-1.11, -1.04, 24.85], [-4.1, -5.1, 24.21], [-3.01, -2.85, 25.08], [-10.24, -7.37, 25.02], [-3.51, -0.37, 25.54], [-11.47, -5.12, 25.41], [-2.35, -1.54, 25.84], [-10.01, -5.81, 25.34], [-4.48, -5.13, 26.75], [-12.21, -6.65, 39.2], [-4.9, -2.22, 39.31], [-9.78, -8.14, 39.31], [-7.31, -0.79, 39.3], [-5.68, -0.79, 37.13], [-3.24, -5.18, 37.09], [-13.01, -8.11, 37.09], [-10.56, -6.64, 37.09], [-4.03, -3.71, 34.85], [-11.36, -8.1, 34.85], [-11.36, -5.18, 34.85], [-4.03, -0.79, 34.85], [-12.17, -6.64, 32.6], [-4.84, -2.25, 32.6], [-9.73, -8.1, 32.6], [-7.29, -0.79, 32.6], [-5.61, -0.79, 30.37], [-3.18, -5.15, 30.36], [-12.96, -8.13, 30.38], [-10.53, -6.63, 30.36], [-8.8, -6.72, 28.3], [-11.26, -8.2, 28.21], [-6.49, -2.25, 28.02], [-3.91, -6.77, 28.23], [-2.44, -0.79, 39.2], [-9.79, -5.15, 39.31], [-9.78, -2.28, 39.31], [-2.42, -3.72, 39.3], [-10.57, -3.71, 37.13], [-8.13, -8.1, 37.09], [-3.24, -2.25, 37.09], [-0.79, -0.79, 37.09], [-8.91, -6.64, 34.85], [-1.59, -2.25, 34.85], [-6.47, -8.1, 34.85], [-8.91, -3.71, 34.85], [-2.4, -0.79, 32.6], [-9.73, -5.18, 32.6], [-9.73, -2.25, 32.6], [-2.4, -3.71, 32.6], [-10.49, -3.72, 30.37], [-8.04, -8.16, 30.41], [-3.15, -2.26, 30.34], [-0.71, -0.84, 30.33], [-8.86, -0.74, 28.04], [-1.61, -2.08, 27.97], [-11.35, -5.03, 28.19], [-4.03, -0.81, 28.1], [-7.33, -3.72, 39.2], [-4.9, -8.07, 39.31], [-4.9, -5.21, 39.31], [-7.31, -6.64, 39.3], [-5.68, -6.64, 37.13], [-8.13, -2.25, 37.09], [-8.13, -5.18, 37.09], [-5.68, -3.71, 37.09], [-8.91, -0.79, 34.85], [-6.47, -5.18, 34.85], [-6.47, -2.25, 34.85], [-4.03, -6.64, 34.85], [-7.29, -3.71, 32.6], [-4.84, -8.1, 32.6], [-4.84, -5.18, 32.6], [-7.29, -6.64, 32.6], [-5.61, -6.64, 30.38], [-8.06, -2.23, 30.34], [-8.05, -5.14, 30.37], [-5.6, -3.65, 30.31], [-3.95, -3.7, 28.08], [-6.45, -5.23, 28.21], [-6.41, -8.09, 28.15], [-8.94, -3.56, 28.15]], "largest_force_eV_per_A": 0.054}, "notes_on_the_results": {"warnings": ["The slab of SiO₂ carries a field, by which its levels are put 0.64 eV higher at the interface than in its middle. The values are less sure for that.", "Alone, the slab of SiO₂ has states deep in its gap, as a face that isn't fully reconstructed does. Its bare levels, the dipole and the work may therefore be far from a real surface's, and so may the line-up where the crystals hardly bond.", "Alone, the slab of SiO₂ has rearranged, moving an atom of Si by 2.1 Å. Its bare levels are that slab's, and the work is measured against it.", "The method joins the film to the table's slab again only where under 0.5 J/m² of work is left, so this joined cell is the search's own, and may not be the lowest. A lower one would have a higher work, and could have another line-up and dipole.", "The comparison with measurements had each search's own bare slabs and joined cell, so it doesn't test a work that is found this way."]}, "run_times": ["structure search with the learned potential PET-MAD and D3 (192 atoms): 732 s on 16 vCPUs (AMD EPYC).", "r²SCAN+rVV10 potentials and edges of a bulk crystal in our DFT code (6 atoms): 6 s on 16 vCPUs (AMD EPYC).", "HSE06 band edges of a bulk crystal in our DFT code (6 atoms): 8 s on 16 vCPUs (AMD EPYC).", "r²SCAN+rVV10 relaxation of a slab in our DFT code, 5 runs (72 to 192 atoms): 54 to 658 s each on 16 vCPUs (AMD EPYC, Intel Xeon).", "r²SCAN+rVV10 single point of a slab in our DFT code, 2 runs (192 atoms): 383 to 459 s each on 60 vCPUs (AMD EPYC, Intel Xeon).", "r²SCAN+rVV10 single point of a slab in our DFT code, 3 runs (72 to 120 atoms): 98 to 143 s each on 16 vCPUs (AMD EPYC, Intel Xeon).", "r²SCAN+rVV10 single point of the table's slab in our DFT code (120 atoms): 138 s on 16 vCPUs (AMD EPYC).", "HSE06 band edges of SiO₂, at listed points and over the zone, in our DFT code (6 atoms): 9 s on 16 vCPUs (AMD EPYC)."]}